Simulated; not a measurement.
{"formula": "Y3HfSb5", "space_group": "P6_3/mcm", "property": "plasma frequency and Fermi velocity", "method": {"name": "r²SCAN+rVV10", "program": "The DFT code and BoltzTraP2 26.3.1", "known_error": "In our tests on 28 metals, its plasma frequencies missed the measured ones by 13% in the median and were mostly too high, most of all in the magnets Fe and FeSn, at 1.7 and 2.6 times the measured."}, "notes": ["BoltzTraP2 interpolated the bands from 4991 irreducible k-points. The sums over the Fermi surface are at 300 K, without spin–orbit coupling. The plasma frequency is Drude's, unscreened. All electrons are taken to have one mean free path λ, which isn't calculated. Correlations that make electrons heavier are left out."], "values": {"plasma_frequency_eV": 3.2, "rms_fermi_velocity_1e5_m_per_s": 4.91, "resistivity_times_mean_free_path_1e-16_ohm_m2": 30.3, "lowest_plasma_frequency_eV": 1.84, "highest_plasma_frequency_eV": 4.89, "resistivity_times_mean_free_path_along_best_axis_1e-16_ohm_m2": 16.8, "resistivity_times_mean_free_path_along_worst_axis_1e-16_ohm_m2": 50.7}, "structure": {"cell": {"a": 9.292, "c": 6.188}, "sites": [["Y", "6g", 0.3819, 0, 0.25], ["Hf", "2b", 0, 0, 0], ["Sb", "4d", "1/3", "2/3", 0], ["Sb", "6g", 0.7337, 0, 0.25]], "relaxed_in": "r²SCAN+rVV10", "starting_structure": "a guess, made by putting other elements into another crystal's structure, and relaxing or resizing it with learned potentials"}, "ground_state": {"method": "r²SCAN+rVV10", "program": "dft", "energy_above_hull_meV_per_atom": 86, "magnetic_order": "none"}, "notes_on_the_results": {"notes": ["The plasma frequency is 1.84 eV in the ab plane and 4.89 along c, with a root mean square of 3.20. On their own k-mesh, these sums have 0.42 states per eV and atom at the Fermi level.", "The resistivity times λ is 50.7 × 10⁻¹⁶ Ω m² in the ab plane and 16.8 along c, with a harmonic mean of 30.3."]}, "run_times": {"this_property": ["r²SCAN+rVV10 single point with band energies, 17 runs (18 atoms, 175 k-points): from 11 s (bands at 25 k-points) to 3.8 min (bands at 1,247 k-points) on 16 vCPUs, summing to 26 min.", "BoltzTraP2, band interpolation and Boltzmann transport, 6 runs (18 atoms, 4 bands): from 2 s (112 irreducible k-points) to 36 s (1,870 irreducible k-points) on 4 vCPUs (AMD EPYC), summing to 54 s.", "BoltzTraP2, band interpolation and Boltzmann transport (18 atoms, 4 bands, 4,991 irreducible k-points): 3.1 min on 32 vCPUs (AMD EPYC).", "Together these used 8.6 vCPU-hours."]}}